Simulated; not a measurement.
{"film": "amorphous In–Ga–Zn oxide (In:Ga:Zn = 2:3:1)", "defect": "one H in an oxygen vacancy", "series": "Single H atoms in oxygen vacancies in amorphous In–Ga–Zn oxide (In:Ga:Zn = 2:3:1), from site to site", "method": "Plane-wave PAW DFT in our DFT code, at the one k-point (¼, ¼, ¼) and at the film's own fixed lattice. r²SCAN found the structures, with the middle of a smooth cutoff at 330 eV in the searches and then at 540 eV. HSE06, DD-PBE0 and HISS are single points at those structures, at 510 eV. DD-PBE0 has 1/ε∞ = 0.282 of exact exchange, by the film's calculated ε∞, and HISS is a double range-separated hybrid. An even number of electrons was relaxed without spin, and then tested for a lower magnetic state in r²SCAN, but in the hybrids only at saddles with a narrow gap. \"HSE06, relaxed\" is no single point, but has each structure converged again in HSE06. At each charge DFT relaxed starting structures about the site, and for a full shell that stayed there a learned potential proposed more. The lowest form at the site was taken, which needn't be the lowest in the cell. Where hops were searched, it then settled, step by step, into any lower minimum that it reaches with its electrons kept, either over less than 0.2 eV or, if that minimum is no hop away, by a way no higher than its lowest hop. Values are for the settled form unless they say otherwise. Only forms with the H on metal were searched, and a hydroxyl beside trapped electrons may lie lower. Further electrons count as the defect's if a metal within 4.2 Å of the H has a good share of them, so their trap may be a new bond beside it. Some starts at −1 moved metals or an O by 1 to 3 Å to make room for one, and how fast such a form arises is unknown. The learned potential followed up only the first round of those starts, and only where that gave a new or lower form. A hop moves an O or H by over 1.5 Å to another site, or changes what an H is bonded to. It keeps any trapped electrons at every minimum and saddle on its way, and in r²SCAN has a barrier back of at least 0.15 eV. Its barrier is r²SCAN's highest saddle over the start, with no zero-point energy or correction for images. Where it has several, those within 0.1 eV of that one were tested too, and some lower ones, as where its prefactor is large. Its rate adds the waiting time over any of them that lengthens the wait by a quarter or more in some method. An untested one may still be the slowest. A rate is along that one way, and counts no time in any minimum but the start. A hop's end may fall further. A single hop may be undone, so these aren't the activation energies of diffusion. Climbing-image nudged elastic bands (NEBs) ran towards the likeliest neighbouring minima. A saddle was sought at each hump, and any that converged was relaxed down both sides, until saddles, or NEBs with no hump, joined the two ends, or a few rounds had run. The lowest hops found are given, with each sort of end in turn. Rates are from harmonic transition-state theory with quantum modes and no thermal expansion, times Skodje and Truhlar's tunnelling factor for a parabolic barrier. A prefactor is one saddle's rate divided by exp(−barrier/kT), so it includes the zero-point energy, which the barrier leaves out. Every method's rate has r²SCAN's prefactor, in which any other mode within 15 cm⁻¹ of zero counts as 15. The modes are the whole cell's, at the lower cutoff. Structures and charges are r²SCAN's. In, Ga and Zn count as bonded to O within 2.65, 2.35 and 2.5 Å, and to H within 2.45, 2.2 and 2.25. A bond to O is broken or made if it passes that by 0.15 Å on both sides. Coordinates are in Å from the O, the vacant site, the H or the middle of two H.", "film's_making": "The film is modelled by 8 cubic, periodic and stoichiometric cells of 174 atoms, with no surface and no hydrogen of their own. A learned potential cooled each from a melt, at 10 K/ps from 1,900 to 700 K, at no pressure. r²SCAN relaxed the cells to zero pressure, though a cube keeps a shear stress of about 1 GPa, and aged them: it put a vacancy (neutral, and +2) or a proton at each O, or a hydride beside each metal atom, relaxed, undid that and relaxed again, and kept any form that was over 0.04 eV lower with no O–O or metal–metal bond. A wider search can still find lower ones. A sputtered or ALD film isn't made so, and its structure may differ.", "known_errors": "At 34 sites r²SCAN's search was repeated with twice the effort and another seed. Of their 50 lowest barriers, 37 stayed within 0.05 eV. The rest moved by a median of 24%, and three several-fold, mostly as the defect began in another form. At the full cutoff and with opposite finite differences, 12 hops' r²SCAN prefactors moved by 0.08 of a decade (root mean square; 20%), but the harmonic approximation itself wasn't tested. Converged again in cells eight times as large, in r²SCAN at the lower cutoff, 61 barriers moved by 0.10 eV (root mean square; 12% of their mean), and most where the defect rearranges the film widely. Nine more had saddles whose filled level lay over r²SCAN's conduction edge or within 0.3 eV of it, and at least four of those ionised. Even with their electrons kept at the defect, the nine fell by 25% on average (17% in HSE06 at those structures), and two by over 75%. At the same structures, 31 r²SCAN barriers differed in VASP by 0.05 eV (root mean square; 6%). Against the RPA at the same structures, 36 barriers of defects with H were on average 12% lower in r²SCAN, and 7 to 8% in HSE06 and DD-PBE0, while HISS's scattered by 12%. For 24 of bare vacancies, the root mean square difference was 5% in HSE06 and DD-PBE0, 10% in r²SCAN and 14% in HISS.", "lab_check": "We found no measured barrier or rate that is known to be this defect's, so these values are unchecked. Models of films' anneals and transistors' drift that were built on like calculations have missed their tests against measurements.", "cell": {"atoms": "In24 Ga36 Zn12 O102", "side_Å": 12.98, "film's_density_g/cm³": 5.81}, "site": "cell 2, site 158 (In2Ga), an O that was chosen at random, apart from its cell's others, but its defect then led to a lower form of the cell, in which it needn't be a typical one", "charges": [{"charge": "+1", "start": {"vacant_O_site_in_the_perfect_film": {"its_metals_(and_how_many_O_each_has)": "Ga at 1.81 Å (4 O), In at 2.07 Å (6 O), In at 2.13 Å (5 O)", "Bader_charge_e": -1.27, "electron's_potential_energy_over_the_mean_at_O_eV": 0.46}, "hydrogen_is": "H on metal", "hydrogen": [{"nearest_O_Å": 2.531, "its_metals": "Ga at 1.60 Å (3 O), In at 1.89 Å (5 O)", "Bader_charge_e": -0.44}]}, "search": "36 relaxations at neighbouring places, 25 NEBs and 26 saddles, after pooling with another search in this cell", "hops": [{"hop": "H moves among the metals", "saddles_on_the_way": 3, "H_moves_Å": [2.18], "film's_change": {"furthest_move": "In by 1.41 Å", "move_over_0.5_Å": "1 In, 1 Zn, 3 Ga and 3 O", "bonds_broken": "4 In–O and 1 Zn–O", "bonds_made": "1 In–O, 2 Ga–O and 1 Zn–O"}, "saddle": {"its_unstable_mode_moves_most": "H", "hydrogen": [{"nearest_O_Å": 2.506, "its_metals": "In at 2.01 Å (4 O), In at 2.13 Å (4 O)", "Bader_charge_e": -0.42}], "atoms_within_3.5_Å_of_the_moving_H_xyz": "H 0.00 0.00 0.00; In -1.88 -0.17 -0.70; In 2.06 0.50 0.16; O 1.84 -0.75 -1.53; O -1.37 0.93 1.98; O -1.54 1.94 -0.74; O -0.43 -2.91 0.31; Zn -0.15 -2.47 -1.64; O 2.13 -0.01 2.21; O -1.43 -1.25 -2.47; Ga -1.55 2.52 1.00; In 0.31 0.34 3.26; O 2.26 -2.52 0.83", "imaginary_wavenumber_cm⁻¹": 85}, "end": {"hydrogen_is": "H on metal", "hydrogen": [{"nearest_O_Å": 2.441, "its_metals": "In at 1.78 Å (4 O), Zn at 1.96 Å (4 O)", "Bader_charge_e": -0.37}]}, "end_over_the_start_eV": {"r²SCAN": 0.76, "HSE06": 0.86, "DD-PBE0": 0.91, "HISS": 1.08, "HSE06, relaxed": 0.85}, "barrier_eV": {"r²SCAN": 1.02, "HSE06": 1.22, "DD-PBE0": 1.3, "HISS": 1.57, "HSE06, relaxed": 1.21}, "barrier's_range_across_methods": {"eV": 0.55, "percent_of_their_mean": 43}, "zero-point_change_eV": -0.16, "rates": {"100 °C": {"prefactor_THz": 590.0, "log10_of_the_rate_per_second": {"r²SCAN": 1.0, "HSE06": -1.8, "DD-PBE0": -2.8, "HISS": -6.4, "HSE06, relaxed": -1.6}, "range_in_decades": 7.4, "H's_rate_over_D's": 1.8}, "250 °C": {"prefactor_THz": 230.0, "log10_of_the_rate_per_second": {"r²SCAN": 4.5, "HSE06": 2.6, "DD-PBE0": 1.8, "HISS": -0.7, "HSE06, relaxed": 2.7}, "range_in_decades": 5.3, "H's_rate_over_D's": 1.5}, "400 °C": {"prefactor_THz": 150.0, "log10_of_the_rate_per_second": {"r²SCAN": 6.5, "HSE06": 5.0, "DD-PBE0": 4.4, "HISS": 2.4, "HSE06, relaxed": 5.1}, "range_in_decades": 4.1, "H's_rate_over_D's": 1.3}}}, {"hop": "H moves among the metals", "saddles_on_the_way": 3, "H_moves_Å": [3.56], "film's_change": {"furthest_move": "O by 1.38 Å", "move_over_0.5_Å": "3 O, 5 Ga and 1 In", "bonds_broken": "3 Ga–O", "bonds_made": "1 In–O and 2 Ga–O"}, "saddle": {"its_unstable_mode_moves_most": "H", "hydrogen": [{"nearest_O_Å": 2.215, "its_metals": "Ga at 1.56 Å (3 O), In at 2.39 Å (6 O)", "Bader_charge_e": -0.35}], "atoms_within_3.5_Å_of_the_moving_H_xyz": "H 0.00 0.00 0.00; Ga -0.27 0.21 -1.53; O -0.72 -0.79 1.94; In 1.32 -0.79 1.83; O -1.89 -0.84 -1.32; O 1.33 1.18 -1.72; O 2.08 1.10 1.32; Zn -1.35 0.94 2.14; O 2.75 -1.17 -0.01; O -0.42 2.57 1.65; Ga -3.23 -0.08 -0.41; Ga 1.38 2.74 1.33; O -0.74 0.20 -3.34; O -3.10 0.99 1.17", "imaginary_wavenumber_cm⁻¹": 314}, "end": {"hydrogen_is": "H on metal", "hydrogen": [{"nearest_O_Å": 2.584, "its_metals": "Ga at 1.55 Å (3 O)", "Bader_charge_e": -0.37}]}, "end_over_the_start_eV": {"r²SCAN": -0.04, "HSE06": 0.03, "DD-PBE0": 0.06, "HISS": 0.17, "HSE06, relaxed": 0.03}, "barrier_eV": {"r²SCAN": 1.14, "HSE06": 1.23, "DD-PBE0": 1.26, "HISS": 1.42, "HSE06, relaxed": 1.23}, "barrier's_range_across_methods": {"eV": 0.27, "percent_of_their_mean": 22}, "zero-point_change_eV": -0.08, "rates": {"100 °C": {"prefactor_THz": 68.0, "log10_of_the_rate_per_second": {"r²SCAN": -1.6, "HSE06": -2.7, "DD-PBE0": -3.2, "HISS": -5.3, "HSE06, relaxed": -2.7}, "range_in_decades": 3.7, "H's_rate_over_D's": 1.5}, "250 °C": {"prefactor_THz": 48.0, "log10_of_the_rate_per_second": {"r²SCAN": 2.7, "HSE06": 1.9, "DD-PBE0": 1.5, "HISS": 0.0, "HSE06, relaxed": 1.9}, "range_in_decades": 2.6, "H's_rate_over_D's": 1.4}, "400 °C": {"prefactor_THz": 42.0, "log10_of_the_rate_per_second": {"r²SCAN": 5.1, "HSE06": 4.4, "DD-PBE0": 4.2, "HISS": 3.0, "HSE06, relaxed": 4.4}, "range_in_decades": 2.1, "H's_rate_over_D's": 1.3}}}, {"hop": "from H on metal to a hydroxyl", "saddles_on_the_way": 1, "H_moves_Å": [2.69], "film's_change": {"furthest_move": "Ga by 0.44 Å", "bonds_broken": "2 Ga–O", "bonds_made": "1 Ga–O"}, "saddle": {"its_unstable_mode_moves_most": "H", "hydrogen": [{"nearest_O_Å": 1.403, "next_O_Å": 2.62, "between_those_O_Å": 3.55, "nearest_O's_metals": "Ga at 1.87 Å (4 O), Ga at 2.00 Å (5 O), Zn at 2.47 Å (5 O), In at 2.62 Å (5 O)", "its_metals": "In at 1.96 Å (5 O), Ga at 2.04 Å (3 O)", "Bader_charge_e": 0.02}], "atoms_within_3.5_Å_of_the_moving_H_xyz": "H 0.00 0.00 0.00; O 0.61 -0.85 -0.94; In 1.57 0.73 0.92; Ga -1.19 1.31 1.00; O -2.12 1.40 -0.64; Ga 1.44 -0.28 -2.51; Ga 1.67 -2.44 -0.34; Zn -1.19 -2.52 -1.20; O 2.89 -1.01 0.51; O 2.27 2.10 -0.45; O -2.71 0.34 1.63; O 1.19 -2.66 1.43; O 1.49 -0.14 2.90; In -3.36 -0.28 -0.41; O -1.47 -3.03 0.75; O -0.67 2.90 1.77", "imaginary_wavenumber_cm⁻¹": 1371}, "end": {"hydrogen_is": "a hydroxyl", "hydrogen": [{"nearest_O_Å": 0.971, "next_O_Å": 2.68, "between_those_O_Å": 3.42, "nearest_O's_metals": "Ga at 1.98 Å (5 O), Ga at 2.10 Å (5 O), In at 2.38 Å (5 O)", "Bader_charge_e": 0.58}], "trapped_electrons": {"of_the_highest_filled_level": "Ga with 3 O has 20% (and gains 0.58 e), In with 5 O has 18% (and gains 0.56 e)", "closest_of_those_metals": "Ga–In at 2.63 Å, against 3.37 in the perfect film"}}, "end_over_the_start_eV": {"r²SCAN": 0.16, "HSE06": 0.09, "DD-PBE0": 0.12, "HISS": 0.21, "HSE06, relaxed": 0.09}, "barrier_eV": {"r²SCAN": 1.31, "HSE06": 1.34, "DD-PBE0": 1.4, "HISS": 1.61, "HSE06, relaxed": 1.35}, "barrier's_range_across_methods": {"eV": 0.3, "percent_of_their_mean": 21}, "zero-point_change_eV": -0.11, "rates": {"100 °C": {"prefactor_THz": 2900.0, "log10_of_the_rate_per_second": {"r²SCAN": -2.3, "HSE06": -2.7, "DD-PBE0": -3.5, "HISS": -6.3, "HSE06, relaxed": -2.7}, "range_in_decades": 4.0, "H's_rate_over_D's": 5.8}, "250 °C": {"prefactor_THz": 570.0, "log10_of_the_rate_per_second": {"r²SCAN": 2.1, "HSE06": 1.8, "DD-PBE0": 1.2, "HISS": -0.7, "HSE06, relaxed": 1.8}, "range_in_decades": 2.9, "H's_rate_over_D's": 2.6}, "400 °C": {"prefactor_THz": 320.0, "log10_of_the_rate_per_second": {"r²SCAN": 4.7, "HSE06": 4.4, "DD-PBE0": 4.0, "HISS": 2.5, "HSE06, relaxed": 4.4}, "range_in_decades": 2.2, "H's_rate_over_D's": 2.0}}}, {"hop": "from H on metal to a hydroxyl", "saddles_on_the_way": 1, "H_moves_Å": [2.33], "film's_change": {"furthest_move": "Ga by 0.40 Å"}, "saddle": {"its_unstable_mode_moves_most": "H", "hydrogen": [{"nearest_O_Å": 1.43, "next_O_Å": 2.29, "between_those_O_Å": 2.62, "nearest_O's_metals": "Ga at 1.93 Å (5 O), Ga at 1.99 Å (5 O), In at 2.19 Å (6 O)", "its_metals": "Ga at 1.82 Å (3 O), In at 2.20 Å (5 O)", "Bader_charge_e": 0.03}], "atoms_within_3.5_Å_of_the_moving_H_xyz": "H 0.00 0.00 0.00; O 0.39 0.55 1.26; Ga -1.43 0.09 -1.12; In 1.23 -1.00 -1.53; O 1.36 -1.77 0.52; O -1.27 1.83 -0.56; Ga 2.23 -0.20 1.29; Ga -0.45 2.28 1.27; In -0.16 -1.20 2.46; O 2.96 0.26 -0.35; O -2.87 -1.06 -0.63; O 1.93 0.54 -2.76; O -2.19 -1.16 2.36", "imaginary_wavenumber_cm⁻¹": 1259}, "end": {"hydrogen_is": "a hydroxyl", "hydrogen": [{"nearest_O_Å": 0.978, "next_O_Å": 2.02, "between_those_O_Å": 2.66, "nearest_O's_metals": "Ga at 1.94 Å (5 O), In at 2.24 Å (6 O), Ga at 2.25 Å (6 O)", "Bader_charge_e": 0.57}], "trapped_electrons": {"of_the_highest_filled_level": "Ga with 3 O has 20% (and gains 0.61 e), In with 4 O has 17% (and gains 0.54 e)", "closest_of_those_metals": "Ga–In at 2.65 Å, against 3.37 in the perfect film"}}, "end_over_the_start_eV": {"r²SCAN": 0.39, "HSE06": 0.39, "DD-PBE0": 0.44, "HISS": 0.65, "HSE06, relaxed": 0.38}, "barrier_eV": {"r²SCAN": 1.34, "HSE06": 1.45, "DD-PBE0": 1.52, "HISS": 1.79, "HSE06, relaxed": 1.45}, "barrier's_range_across_methods": {"eV": 0.45, "percent_of_their_mean": 30}, "zero-point_change_eV": -0.11, "rates": {"100 °C": {"prefactor_THz": 900.0, "log10_of_the_rate_per_second": {"r²SCAN": -3.1, "HSE06": -4.6, "DD-PBE0": -5.6, "HISS": -9.2, "HSE06, relaxed": -4.7}, "range_in_decades": 6.1, "H's_rate_over_D's": 4.2}, "250 °C": {"prefactor_THz": 230.0, "log10_of_the_rate_per_second": {"r²SCAN": 1.5, "HSE06": 0.4, "DD-PBE0": -0.3, "HISS": -2.9, "HSE06, relaxed": 0.4}, "range_in_decades": 4.3, "H's_rate_over_D's": 2.3}, "400 °C": {"prefactor_THz": 130.0, "log10_of_the_rate_per_second": {"r²SCAN": 4.1, "HSE06": 3.3, "DD-PBE0": 2.7, "HISS": 0.7, "HSE06, relaxed": 3.3}, "range_in_decades": 3.4, "H's_rate_over_D's": 1.9}}}]}], "note_on_the_runs": "A run of rough relaxations has up to four, with the time of all and the steps of the longest.", "run_times": ["rough r²SCAN relaxations of a search, in our DFT code, 33 runs (174 atoms): 21 to 46 s each on one H100.", "rough r²SCAN bands, with their saddles and descents, in our DFT code, 42 runs (174 atoms): 11 to 141 s each on one H100.", "rough r²SCAN bands, with their saddles and descents, in our DFT code, 12 runs (174 atoms): 599 to 2,857 s each on 8 vCPUs (AMD EPYC 9755).", "a rough r²SCAN saddle and its descents, in our DFT code, 2 runs (174 atoms): 774 to 839 s each on 4 vCPUs (Intel Xeon).", "r²SCAN saddle search and single point, in our DFT code (174 atoms): 199 s on 8 vCPUs (AMD EPYC).", "single points in HSE06, DD-PBE0, HISS, with the search for lower states, in our DFT code, 8 runs (174 atoms): 39 to 78 s each on one H100.", "HSE06 saddle search and single point, in our DFT code, 4 runs (174 atoms): 31 to 36 s each on one H100.", "r²SCAN relaxation and single point, in our DFT code (174 atoms): 176 s on 8 vCPUs (AMD EPYC).", "HSE06 relaxation and single point, in our DFT code, 4 runs (174 atoms): 23 to 53 s each on one H100.", "the whole cell's rough r²SCAN force constants, by finite differences, in our DFT code, 6 runs (174 atoms): 199 to 262 s each on one H100.", "r²SCAN saddle search and single point, in our DFT code, 3 runs (174 atoms): 18 to 22 s each on one H100.", "r²SCAN relaxation and single point, in our DFT code, 3 runs (174 atoms): 17 to 19 s each on one H100.", "single points in r²SCAN, HSE06, DD-PBE0, HISS, with the search for lower states, in our DFT code, 2 runs (174 atoms): 56 to 64 s each on one H100."]}